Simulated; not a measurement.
{"formula": "RnF4", "space_group": "P2_1/c", "property": "effective masses", "method": {"name": "r²SCAN+rVV10 without spin–orbit coupling or phonons, as the bare bands' conductivity masses, averaged over each edge's carriers at 300 K", "program": "The DFT code and BoltzTraP2 26.3.1", "known_error": "We have no test on crystals of molecules, whose masses depend strongly on the functional, and whose real carriers often hop as small polarons."}, "notes": ["A carrier's mass is the harmonic mean over directions.", "The distance to the next band is the least at one k-point, among the states within 0.1 eV of the edge.", "Coordinates of k are in the reciprocal axes of the conventional cell.", "The remaining notes are on the crystal's structure and ground state.", "Nearly all the compounds of Rn from which the hull is built are copies of like elements' compounds, so a missing competing phase is likelier than usual.", "In a crystal of molecules, the gap in r²SCAN+rVV10 was typically 35 to 45% narrower than by G₀W₀ in our tests."], "structure": {"cell": {"a": 4.699, "b": 5.547, "c": 6.981, "beta": 118.1}, "sites": [["Rn", "2a", 0, 0, 0], ["F", "4e", 0.0404, 0.0148, 0.3039], ["F", "4e", 0.4279, 0.6803, 0.6245]], "relaxed_in": "r²SCAN+rVV10", "starting_structure": "a guess, made by putting other elements into another crystal's structure, with its cell estimated from like compounds, by learned potentials and a fit to DFT's volumes"}, "values": {"electron_mass_mₑ": 2.5, "electron_masses_by_direction_mₑ": {"at 12° from c": 1.8, "along b": 3.0, "at 12° from the normal to the bc plane": 3.4}, "electron_density_of_states_mass_mₑ": 5.2, "effective_density_of_conduction_states_at_300_K_per_cm3": 3e+20, "conduction_bottom_at": "near k = (0.45, 0, −0.66)", "distance_to_the_next_conduction_band_eV": 0.0, "hole_mass_mₑ": 2.4, "hole_masses_by_direction_mₑ": {"at 2° from c": 1.4, "along b": 2.2, "at 2° from the normal to the bc plane": 37}, "hole_density_of_states_mass_mₑ": 5.1, "effective_density_of_valence_states_at_300_K_per_cm3": 2.9e+20, "valence_top_at": "near k = (0.17, 0, −0.02)", "distance_to_the_next_valence_band_eV": 0.75}, "ground_state": {"method": "r²SCAN+rVV10", "program": "dft", "energy_above_hull_meV_per_atom": 0, "magnetic_order": "none"}, "notes_on_the_results": {"notes": ["The remaining notes are on the crystal's structure and ground state.", "Spin–orbit coupling, left out unless a result names it, is strong in Rn. In our tests it narrowed the gap of well-separated Rn atoms by 1.0 eV and RnF₂'s by 0.6, and lowered RnF₂'s formation energy by 0.4 eV per Rn atom."]}, "run_times": {"this_property": ["r²SCAN+rVV10 single point with band energies, 5 runs (10 atoms, 60 k-points): from 7 s (bands at 106 k-points) to 24 s (bands at 320 k-points) on 16 vCPUs (Intel Xeon), summing to 85 s.", "r²SCAN+rVV10 single point with band energies (10 atoms, 60 k-points, bands at 2 k-points): 17 s on 4 vCPUs (Intel Xeon).", "BoltzTraP2, band interpolation and Boltzmann transport (10 atoms, 5 bands, 613 irreducible k-points): 7 s on 4 vCPUs (Intel Xeon).", "Together these used 24 vCPU-minutes."]}}